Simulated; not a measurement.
{"subject": "Diffusion of the Ni vacancy along the Σ7 (321)[-111] symmetric tilt boundary of NiAl (CsCl type)", "series": ["Vacancies, alone or with a guest, diffusing along the Σ7 (321)[-111] symmetric tilt boundary of NiAl (CsCl type), in which the moving element changes", "Diffusion of the Ni vacancy along grain boundaries of NiAl (CsCl type), in which the boundary changes"], "method": "Plane-wave PAW r²SCAN, at a cutoff of 480 eV, with no spin–orbit coupling, zero-point energy, tunnelling or entropy. The periodic cell has 204 sites and one defect, 9.1 Å from its images. Its size is fixed, as are the atoms at its second boundary, 13.2 Å away. The perfect crystal's cell has 128 sites, and meshes that are about as dense. A learned potential proposed the defect's forms and the hops between them, some of several atoms at once, within about 4.5 Å of the boundary. An optimiser of ours then relaxed on r²SCAN's forces the forms that might be lowest, and the forms and saddles of the lowest routes, aiming at 0.03 eV/Å, on 4 k-points and with a Gaussian smearing of 0.25 eV. Those runs had no spin. Each relaxed hop was traced from end to end, in steps that move no atom by more than about 1 Å, so a short one may have no points but its ends and its top. No frequencies were calculated. Each energy is a single point on 24 k-points, with a search for lower electronic states, extrapolated from a smearing of 0.15 eV. There the program solves a few k-points and interpolates to the rest, and the search's trials take a coarser mesh. The other methods are such single points on r²SCAN's deciding structures, on 24 k-points, scaled to their own volume of NiAl: PBEsol (360 eV, lengths × 0.9993) and RPBE (360 eV, lengths × 1.0186). Lengths, charges and moments are r²SCAN's. A route is a chain of hops that carries the defect on without end, at least partly along the named direction, and its migration barrier is its highest point over that defect's lowest form. Either element could hop into the vacancy, making antisites near it (up to three in the search's starts), so the defect is any such group that lacks one Ni atom, and it travels whole. Routes that need a second vacancy are left out. The clean boundary has the crystal's composition, and a strongly bound defect may mean that a real one doesn't. Each migration barrier counts from the lowest state in its own cell, so where the boundary binds the mover it can have a higher one than the crystal and still carry more.", "known_errors": "In random cases without a gap, a second search, twice as hard and on another potential, changed the easiest direction's value by 0.03 eV on average (2% of the mean value), and by over 0.1 eV in 4 of 32, and the other direction's by 0.02 eV on average (1% of the mean value), and by over 0.1 eV in 3 of 32. In tests, mostly of metals' grain boundaries, a new search in a cell of about twice the area changed the easiest direction's value by 0.15 eV on average (8% of the mean value), and by over 0.1 eV in 7 of 12, and the other direction's by 0.13 eV on average (6% of the mean value), and by over 0.1 eV in 3 of 11. One ordered boundary or interface at 0 K isn't a real one, which is more disordered and has many routes. ", "lab_check": "Too few measurements could be compared to pass or fail our migration barriers in conducting compounds. The mean error of r²SCAN was 1.56 eV for 3 loosely measured activation energies of guests in films of TiN (205% of their size, with all of ours too high). Such measurements disagree widely, and a film may have open gaps between its grains.", "clean_boundary": {"method": "r²SCAN", "crystal": "CsCl type", "sigma": 7, "disorientation_deg": 38.21, "energy_J_m2": 1.101, "excess_volume_A": 0.23, "work_of_separation_J_m2": 3.0, "roomiest_hole_radius_A": 1.91, "roomiest_hole_radius_in_the_bulk_A": 1.6, "repeat_in_coincidence_cells": 1, "found_by": "A search of 787 trials on interatomic potentials, ranked by the learned PET-MAD, varied the grains' slide, the boundary's number of atoms and its repeat, at the crystal's composition. r²SCAN relaxed the lowest candidates, and this is the lowest of those that ended soundly, or the simplest that ties with it."}, "in_the_perfect_crystal": [{"defect": "the Ni vacancy", "searched": {"PET-MAD": {"starts": 131, "forms": 58, "paths": 58}, "r²SCAN": {"forms": 8, "paths": 1, "further_tops_looked_at": 1}}, "forms": [{"form": "A", "emptiest_Ni_site_before_it_was_emptied": {"neighbours_A": {"Al": [2.48, 2.48, 2.48, 2.48, 2.48, 2.48, 2.48, 2.48], "Ni": [2.86, 2.86, 2.86, 2.86, 2.86, 2.86]}, "next_atom_beyond_those_A": 4.05, "Voronoi_volume_A3": 11.7}, "nearest_atom_to_that_site_now_A": 2.42, "over_the_lowest_form_eV": {"r²SCAN": 0.0}}, {"form": "B", "antisites": ["Al on Ni, 5.0 Å from the empty site", "Ni on Al, 2.5 Å from the empty site"], "element_of_the_empty_site": "Ni", "emptiest_Ni_site_before_it_was_emptied": {"neighbours_A": {"Al": [2.48, 2.48, 2.48, 2.48, 2.48, 2.48, 2.48, 2.48], "Ni": [2.86, 2.86, 2.86, 2.86, 2.86, 2.86]}, "next_atom_beyond_those_A": 4.05, "Voronoi_volume_A3": 11.7}, "nearest_atom_to_that_site_now_A": 2.22, "over_the_lowest_form_eV": {"r²SCAN": 2.16}}, {"form": "C", "antisites": ["Al on Ni, 4.0 Å from the empty site", "Ni on Al, 2.5 Å from the empty site"], "element_of_the_empty_site": "Ni", "emptiest_Ni_site_before_it_was_emptied": {"neighbours_A": {"Al": [2.48, 2.48, 2.48, 2.48, 2.48, 2.48, 2.48, 2.48], "Ni": [2.86, 2.86, 2.86, 2.86, 2.86, 2.86]}, "next_atom_beyond_those_A": 4.05, "Voronoi_volume_A3": 11.7}, "nearest_atom_to_that_site_now_A": 2.24, "over_the_lowest_form_eV": {"r²SCAN": 2.18}}, {"form": "D", "antisites": ["Al on Ni, 5.0 Å from the empty site", "Ni on Al, 4.7 Å from the empty site"], "element_of_the_empty_site": "Ni", "emptiest_Ni_site_before_it_was_emptied": {"neighbours_A": {"Al": [2.48, 2.48, 2.48, 2.48, 2.48, 2.48, 2.48, 2.48], "Ni": [2.86, 2.86, 2.86, 2.86, 2.86, 2.86]}, "next_atom_beyond_those_A": 4.05, "Voronoi_volume_A3": 11.7}, "nearest_atom_to_that_site_now_A": 2.21, "over_the_lowest_form_eV": {"r²SCAN": 2.27}}, {"form": "E", "antisites": ["Al on Ni, 4.0 Å from the empty site", "Ni on Al, 4.7 Å from the empty site"], "element_of_the_empty_site": "Ni", "emptiest_Ni_site_before_it_was_emptied": {"neighbours_A": {"Al": [2.48, 2.48, 2.48, 2.48, 2.48, 2.48, 2.48, 2.48], "Ni": [2.86, 2.86, 2.86, 2.86, 2.86, 2.86]}, "next_atom_beyond_those_A": 4.05, "Voronoi_volume_A3": 11.7}, "nearest_atom_to_that_site_now_A": 2.35, "over_the_lowest_form_eV": {"r²SCAN": 2.28}}, {"form": "F", "antisites": ["Al on Ni, 2.9 Å from the empty site", "Ni on Al, 2.5 Å from the empty site"], "element_of_the_empty_site": "Ni", "emptiest_Ni_site_before_it_was_emptied": {"neighbours_A": {"Al": [2.48, 2.48, 2.48, 2.48, 2.48, 2.48, 2.48, 2.48], "Ni": [2.86, 2.86, 2.86, 2.86, 2.86, 2.86]}, "next_atom_beyond_those_A": 4.05, "Voronoi_volume_A3": 11.7}, "nearest_atom_to_that_site_now_A": 2.31, "over_the_lowest_form_eV": {"r²SCAN": 2.4}}, {"form": "G", "antisites": ["Al on Ni, 2.9 Å from the empty site", "Ni on Al, 4.7 Å from the empty site"], "element_of_the_empty_site": "Ni", "emptiest_Ni_site_before_it_was_emptied": {"neighbours_A": {"Al": [2.48, 2.48, 2.48, 2.48, 2.48, 2.48, 2.48, 2.48], "Ni": [2.86, 2.86, 2.86, 2.86, 2.86, 2.86]}, "next_atom_beyond_those_A": 4.05, "Voronoi_volume_A3": 11.7}, "nearest_atom_to_that_site_now_A": 2.43, "over_the_lowest_form_eV": {"r²SCAN": 2.49}}, {"form": "H", "antisites": ["Al on Ni, 5.0 Å from the empty site", "Ni on Al, 2.5 Å from the empty site"], "element_of_the_empty_site": "Ni", "emptiest_Ni_site_before_it_was_emptied": {"neighbours_A": {"Al": [2.48, 2.48, 2.48, 2.48, 2.48, 2.48, 2.48, 2.48], "Ni": [2.86, 2.86, 2.86, 2.86, 2.86, 2.86]}, "next_atom_beyond_those_A": 4.05, "Voronoi_volume_A3": 11.7}, "nearest_atom_to_that_site_now_A": 2.07, "over_the_lowest_form_eV": {"r²SCAN": 2.59}}], "main_hops": [{"hop": 1, "between_forms": ["A", "A"], "atoms_that_move_A": [["Ni", 2.95]], "Ni_at_the_top": {"neighbours_A": {"Al": [2.23, 2.25, 2.25, 2.27]}, "next_atom_beyond_those_A": 3.16, "Voronoi_volume_A3": 15.3}, "top_over_its_two_ends_eV": {"r²SCAN": [2.79, 2.79]}, "top_over_the_lowest_form_eV": {"r²SCAN": 2.79}}], "lowest_route_in_any_direction": {"hops_in_a_repeat": 1, "repeat_A": 2.86, "highest_hop": 1, "migration_barrier_eV": {"r²SCAN": 2.79, "PBEsol": 2.64, "RPBE": 2.38}}}], "at_the_boundary": [{"defect": "the Ni vacancy", "searched": {"PET-MAD": {"starts": 801, "forms": 268, "paths": 1066}, "r²SCAN": {"forms": 12, "paths": 3, "further_tops_looked_at": 17}}, "forms": [{"form": "A", "emptiest_Ni_site_before_it_was_emptied": {"height_A": 1.37, "neighbours_A": {"Al": [2.38, 2.39, 2.44, 2.59, 2.61, 2.61, 2.86], "Ni": [2.66, 2.71, 2.83]}, "next_atom_beyond_those_A": 3.1, "Voronoi_volume_A3": 13.3}, "nearest_atom_to_that_site_now_A": 2.25, "over_the_lowest_form_eV": {"r²SCAN": 0.0}}, {"form": "B", "emptiest_Ni_site_before_it_was_emptied": {"height_A": 3.64, "neighbours_A": {"Al": [2.37, 2.41, 2.42, 2.46, 2.48, 2.54, 2.6, 2.63], "Ni": [2.65, 2.74, 2.78, 2.82, 2.99]}, "next_atom_beyond_those_A": 3.47, "Voronoi_volume_A3": 11.7}, "nearest_atom_to_that_site_now_A": 2.24, "over_the_lowest_form_eV": {"r²SCAN": 0.03}}, {"form": "C", "emptiest_Ni_site_before_it_was_emptied": {"height_A": 1.37, "neighbours_A": {"Al": [2.38, 2.39, 2.44, 2.59, 2.61, 2.61, 2.86], "Ni": [2.66, 2.71, 2.83]}, "next_atom_beyond_those_A": 3.1, "Voronoi_volume_A3": 13.3}, "nearest_atom_to_that_site_now_A": 2.27, "over_the_lowest_form_eV": {"r²SCAN": 0.03}}, {"form": "D", "emptiest_Ni_site_before_it_was_emptied": {"height_A": 4.36, "neighbours_A": {"Al": [2.44, 2.47, 2.47, 2.47, 2.47, 2.49, 2.49, 2.53], "Ni": [2.81, 2.81, 2.84, 2.85, 2.91, 2.91]}, "next_atom_beyond_those_A": 3.94, "Voronoi_volume_A3": 11.7}, "nearest_atom_to_that_site_now_A": 2.31, "over_the_lowest_form_eV": {"r²SCAN": 0.1}}, {"form": "E", "emptiest_Ni_site_before_it_was_emptied": {"height_A": 2.07, "neighbours_A": {"Al": [2.41, 2.44, 2.47, 2.48, 2.49, 2.53, 2.57], "Ni": [2.56, 2.73, 2.75, 2.81, 2.84, 3.01]}, "next_atom_beyond_those_A": 3.45, "Voronoi_volume_A3": 11.9}, "nearest_atom_to_that_site_now_A": 2.28, "over_the_lowest_form_eV": {"r²SCAN": 0.13}}, {"form": "F", "emptiest_Ni_site_before_it_was_emptied": {"height_A": 1.19, "neighbours_A": {"Al": [2.47, 2.48, 2.49, 2.51, 2.51, 2.53, 2.54, 3.14], "Ni": [2.75, 2.89, 2.9, 2.93, 2.94, 3.11]}, "next_atom_beyond_those_A": 3.75, "Voronoi_volume_A3": 13.0}, "nearest_atom_to_that_site_now_A": 2.42, "over_the_lowest_form_eV": {"r²SCAN": 0.34}}, {"form": "G", "emptiest_Ni_site_before_it_was_emptied": {"height_A": 0.62, "neighbours_A": {"Al": [2.34, 2.4, 2.43, 2.47, 2.49, 2.49, 2.55], "Ni": [2.64, 2.73, 2.77, 2.83, 2.94, 2.94]}, "next_atom_beyond_those_A": 3.88, "Voronoi_volume_A3": 11.9}, "nearest_atom_to_that_site_now_A": 2.14, "over_the_lowest_form_eV": {"r²SCAN": 0.38}}], "main_hops": [{"hop": 1, "between_forms": ["F", "E"], "atoms_that_move_A": [["Ni", 2.85]], "Ni_at_the_top": {"height_A": 1.41, "neighbours_A": {"Al": [2.33, 2.34, 2.37, 2.51], "Ni": [2.41]}, "next_atom_beyond_those_A": 3.09, "Voronoi_volume_A3": 15.9}, "top_over_its_two_ends_eV": {"r²SCAN": [1.34, 1.55]}, "top_over_the_lowest_form_eV": {"r²SCAN": 1.68}}, {"hop": 2, "between_forms": ["F", "G"], "atoms_that_move_A": [["Ni", 3.06]], "Ni_at_the_top": {"height_A": 0.11, "neighbours_A": {"Al": [2.24, 2.32, 2.45, 2.6, 2.64], "Ni": [2.39]}, "next_atom_beyond_those_A": 2.88, "Voronoi_volume_A3": 14.8, "Bader_charge_e": -1.68}, "top_over_its_two_ends_eV": {"r²SCAN": [1.4, 1.36]}, "top_over_the_lowest_form_eV": {"r²SCAN": 1.74}}, {"hop": 3, "between_forms": ["E", "G"], "atoms_that_move_A": [["Ni", 2.89]], "Ni_at_the_top": {"height_A": 0.98, "neighbours_A": {"Al": [2.22, 2.32, 2.39, 2.4, 2.46], "Ni": [2.33, 2.83]}, "next_atom_beyond_those_A": 3.29, "Voronoi_volume_A3": 14.1, "Bader_charge_e": -2.08}, "top_over_its_two_ends_eV": {"r²SCAN": [1.61, 1.36]}, "top_over_the_lowest_form_eV": {"r²SCAN": 1.74}}], "lowest_route_along_[-111]": {"hops_in_a_repeat": 3, "repeat_A": {"[-111]": 1.65, "[1-45]": 6.19}, "highest_hop": 3, "migration_barrier_eV": {"r²SCAN": 1.74, "PBEsol": 1.62, "RPBE": 1.48}}, "lowest_route_along_[1-45]": {"hops_in_a_repeat": 3, "repeat_A": {"[-111]": 1.65, "[1-45]": 6.19}, "highest_hop": 3, "migration_barrier_eV": {"r²SCAN": 1.74, "PBEsol": 1.62, "RPBE": 1.48}}}], "result": {"in the perfect crystal": {"migration_barrier_eV": {"r²SCAN": 2.79, "PBEsol": 2.64, "RPBE": 2.38}}, "along [-111]": {"migration_barrier_eV": {"r²SCAN": 1.74, "PBEsol": 1.62, "RPBE": 1.48}}, "along [1-45]": {"migration_barrier_eV": {"r²SCAN": 1.74, "PBEsol": 1.62, "RPBE": 1.48}}, "segregation_energy_eV_negative_if_bound": {"r²SCAN": -0.09, "PBEsol": -0.05, "RPBE": -0.04}, "easiest_top_over_the_lowest_state_in_the_perfect_crystal_eV": {"r²SCAN": 1.65, "PBEsol": 1.57, "RPBE": 1.44}, "easiest_direction_less_the_perfect_crystal_eV": {"r²SCAN": -1.05, "PBEsol": -1.02, "RPBE": -0.9}, "agreement": "The methods agree on the sign. In r²SCAN, PBEsol and RPBE the migration barrier is lower along the boundary. They span 0.15 eV, or 14% of the largest.", "with_the_segregation_energy_counted": {"about": "That difference plus the segregation energy is the change in the activation energy of the flux that this defect carries, while it's dilute and in equilibrium with the perfect crystal. A strongly bound one soon fills its sites, and then gains less. Another defect may carry more.", "easiest_direction_less_the_perfect_crystal_eV": {"r²SCAN": -1.14, "PBEsol": -1.07, "RPBE": -0.94}, "agreement": "The methods agree on the sign. In r²SCAN, PBEsol and RPBE that flux has a lower activation energy along the boundary. They span 0.20 eV, or 18% of the largest."}, "log10_rates": {"about": "The common logarithm of (kT/h) exp(−E/kT), per second, with that migration barrier as E. The prefactor is assumed, and entropies and correlation are left out, so it may be off by a few powers of ten. It's for a defect that is already there.", "at_100_C": {"easiest direction": {"r²SCAN": -10.6, "PBEsol": -9.0, "RPBE": -7.1, "spread": 3.5}, "perfect crystal": {"r²SCAN": -24.8, "PBEsol": -22.8, "RPBE": -19.3, "spread": 5.5}}, "at_400_C": {"easiest direction": {"r²SCAN": 0.1, "PBEsol": 1.0, "RPBE": 2.1, "spread": 2.0}, "perfect crystal": {"r²SCAN": -7.7, "PBEsol": -6.6, "RPBE": -4.7, "spread": 3.0}}}}, "structures": {"of": "the Ni vacancy, at the boundary, relaxed in r²SCAN", "cell_A": [[8.267, -6.1864, 0.0], [6.6136, 6.1864, 0.0], [0.0, 0.0, 26.4882]], "boundary_at_z_A": 13.24, "symbols": "Al Al Al Al Al Al Al Al Al Al Al Al Al Al Al Ni Ni Ni Ni Ni Ni Ni Ni Ni Ni Ni Ni Ni Ni Ni Al Al Al Al Al Al Al Al Al Al Al Al Al Al Al Al Al Al Al Al Al Al Al Al Al Al Al Al Al Al Al Al Al Al Al Al Al Al Al Al Al Al Al Al Al Al Al Al Al Al Al Al Al Al Al Al Al Al Al Al Al Al Al Al Al Al Al Al Al Al Al Al Al Al Al Al Al Al Al Al Al Al Al Al Al Al Al Ni Ni Ni Ni Ni Ni Ni Ni Ni Ni Ni Ni Ni Ni Ni Ni Ni Ni Ni Ni Ni Ni Ni Ni Ni Ni Ni Ni Ni Ni Ni Ni Ni Ni Ni Ni Ni Ni Ni Ni Ni Ni Ni Ni Ni Ni Ni Ni Ni Ni Ni Ni Ni Ni Ni Ni Ni Ni Ni Ni Ni Ni Ni Ni Ni Ni Ni Ni Ni Ni Ni Ni Ni Ni Ni Ni Ni Ni Ni Ni Ni Ni Ni Ni Ni Ni", "lowest_form_A": [[4.07, 5.17, 0.62], [4.09, 1.24, 1.09], [2.44, 1.02, 24.66], [2.53, 4.99, 24.97], [0.86, 2.94, 26.01], [9.03, 5.17, 0.62], [9.05, 1.24, 1.09], [7.4, 1.02, 24.66], [7.49, 4.99, 24.97], [5.82, 2.94, 26.01], [13.99, 5.17, 0.62], [14.01, 1.24, 1.09], [12.36, 1.02, 24.66], [12.45, 4.99, 24.97], [10.78, 2.94, 26.01], [1.58, 5.12, 0.62], [1.61, 1.28, 1.19], [5.0, 4.94, 24.97], [4.84, 0.95, 25.12], [3.29, 2.98, 26.04], [6.54, 5.12, 0.62], [6.57, 1.28, 1.19], [9.96, 4.94, 24.97], [9.8, 0.95, 25.12], [8.25, 2.98, 26.04], [11.5, 5.12, 0.62], [11.53, 1.28, 1.19], [14.92, 4.94, 24.97], [14.76, 0.95, 25.12], [13.21, 2.98, 26.04], [5.65, 3.44, 2.14], [2.42, 5.68, 2.8], [2.37, 1.67, 3.56], [4.04, 3.89, 4.33], [5.7, 6.1, 5.1], [0.74, 2.1, 5.86], [2.41, 4.33, 6.64], [2.37, 0.34, 7.35], [4.06, 2.55, 8.16], [5.75, 4.8, 8.99], [0.7, 0.72, 9.64], [2.44, 3.11, 10.45], [4.07, 5.18, 11.47], [4.08, 1.21, 11.72], [5.76, 3.24, 12.75], [2.54, 1.02, 13.86], [2.5, 4.98, 14.33], [0.96, 2.77, 15.36], [4.18, 0.51, 16.04], [4.23, 4.53, 16.78], [2.57, 2.3, 17.56], [0.9, 0.09, 18.33], [5.87, 4.09, 19.1], [4.19, 1.86, 19.88], [4.24, 5.84, 20.59], [2.56, 3.63, 21.39], [0.87, 1.4, 22.21], [5.91, 5.46, 22.88], [4.17, 3.06, 23.73], [10.61, 3.44, 2.13], [7.38, 5.68, 2.8], [7.33, 1.67, 3.56], [9.0, 3.89, 4.32], [10.67, 6.1, 5.09], [5.7, 2.11, 5.87], [7.37, 4.33, 6.64], [7.34, 0.36, 7.35], [9.01, 2.56, 8.15], [10.7, 4.78, 8.97], [5.66, 0.73, 9.64], [7.4, 3.11, 10.5], [9.13, 5.17, 11.43], [9.1, 1.09, 11.76], [10.72, 3.24, 12.78], [7.51, 1.02, 13.88], [7.47, 4.96, 14.31], [5.91, 2.76, 15.38], [9.14, 0.52, 16.06], [9.2, 4.54, 16.81], [7.52, 2.31, 17.57], [5.86, 0.1, 18.35], [10.83, 4.09, 19.11], [9.15, 1.86, 19.89], [9.2, 5.84, 20.6], [7.52, 3.64, 21.4], [5.83, 1.4, 22.22], [10.87, 5.47, 22.88], [9.13, 3.06, 23.73], [15.57, 3.44, 2.14], [12.34, 5.68, 2.8], [12.29, 1.67, 3.55], [13.96, 3.9, 4.32], [15.62, 6.1, 5.09], [10.66, 2.11, 5.85], [12.33, 4.33, 6.62], [12.3, 0.36, 7.35], [13.97, 2.55, 8.13], [15.67, 4.78, 8.94], [10.63, 0.74, 9.6], [12.34, 3.14, 10.47], [13.99, 5.16, 11.3], [14.0, 1.21, 11.74], [15.72, 3.36, 12.71], [12.45, 1.05, 13.86], [12.44, 4.95, 14.35], [10.87, 2.78, 15.41], [14.1, 0.51, 16.03], [14.16, 4.53, 16.81], [12.49, 2.3, 17.57], [10.82, 0.09, 18.34], [15.79, 4.08, 19.11], [14.12, 1.86, 19.88], [14.16, 5.84, 20.6], [12.48, 3.63, 21.4], [10.79, 1.4, 22.22], [15.83, 5.46, 22.88], [14.09, 3.06, 23.73], [3.13, 3.4, 2.08], [4.92, 5.71, 2.78], [4.84, 1.67, 3.53], [1.57, 3.89, 4.36], [3.23, 6.1, 5.07], [3.22, 2.12, 5.87], [4.89, 4.32, 6.63], [4.84, 0.34, 7.4], [1.57, 2.58, 8.18], [3.31, 4.76, 8.92], [3.13, 0.77, 9.6], [4.91, 3.06, 10.43], [1.6, 1.29, 11.74], [3.32, 3.22, 12.8], [5.03, 1.08, 13.87], [4.98, 4.92, 14.39], [3.48, 2.78, 15.31], [1.68, 0.49, 16.01], [1.77, 4.52, 16.78], [5.03, 2.31, 17.6], [3.38, 0.1, 18.32], [3.38, 4.07, 19.1], [1.7, 1.88, 19.85], [1.77, 5.85, 20.65], [5.04, 3.6, 21.44], [3.31, 1.43, 22.16], [3.49, 5.41, 22.84], [1.69, 3.16, 23.66], [8.09, 3.4, 2.07], [9.88, 5.71, 2.78], [9.8, 1.67, 3.52], [6.53, 3.89, 4.37], [8.19, 6.1, 5.08], [8.18, 2.12, 5.85], [9.86, 4.31, 6.61], [9.8, 0.34, 7.38], [6.54, 2.59, 8.22], [8.27, 4.75, 8.93], [8.11, 0.76, 9.63], [9.87, 3.01, 10.43], [6.59, 1.24, 11.74], [6.73, 5.23, 11.84], [8.29, 3.19, 12.79], [9.98, 1.12, 13.91], [9.96, 4.91, 14.43], [8.43, 2.81, 15.34], [6.65, 0.49, 16.03], [6.73, 4.53, 16.77], [9.99, 2.31, 17.62], [8.34, 0.1, 18.33], [8.35, 4.07, 19.11], [6.66, 1.88, 19.86], [6.73, 5.85, 20.64], [10.0, 3.6, 21.44], [8.26, 1.43, 22.16], [8.45, 5.41, 22.84], [6.65, 3.16, 23.66], [13.04, 3.4, 2.07], [14.84, 5.72, 2.77], [14.76, 1.67, 3.53], [11.49, 3.89, 4.35], [13.15, 6.11, 5.07], [13.14, 2.12, 5.85], [14.82, 4.32, 6.6], [14.76, 0.34, 7.4], [11.49, 2.6, 8.18], [13.22, 4.75, 8.87], [13.05, 0.8, 9.61], [14.83, 3.02, 10.4], [11.53, 1.28, 11.71], [11.66, 5.25, 11.94], [13.3, 3.26, 12.78], [14.94, 1.09, 13.86], [14.93, 4.92, 14.47], [13.4, 2.79, 15.33], [11.61, 0.5, 16.03], [11.69, 4.53, 16.79], [14.96, 2.31, 17.6], [13.3, 0.09, 18.31], [13.31, 4.07, 19.11], [11.62, 1.88, 19.86], [11.69, 5.86, 20.65], [14.96, 3.59, 21.43], [13.22, 1.43, 22.16], [13.41, 5.41, 22.85], [11.61, 3.16, 23.66]], "top_of_the_easiest_route_A": [[4.07, 5.17, 0.62], [4.09, 1.24, 1.09], [2.44, 1.02, 24.66], [2.53, 4.99, 24.97], [0.86, 2.94, 26.01], [9.03, 5.17, 0.62], [9.05, 1.24, 1.09], [7.4, 1.02, 24.66], [7.49, 4.99, 24.97], [5.82, 2.94, 26.01], [13.99, 5.17, 0.62], [14.01, 1.24, 1.09], [12.36, 1.02, 24.66], [12.45, 4.99, 24.97], [10.78, 2.94, 26.01], [1.58, 5.12, 0.62], [1.61, 1.28, 1.19], [5.0, 4.94, 24.97], [4.84, 0.95, 25.12], [3.29, 2.98, 26.04], [6.54, 5.12, 0.62], [6.57, 1.28, 1.19], [9.96, 4.94, 24.97], [9.8, 0.95, 25.12], [8.25, 2.98, 26.04], [11.5, 5.12, 0.62], [11.53, 1.28, 1.19], [14.92, 4.94, 24.97], [14.76, 0.95, 25.12], [13.21, 2.98, 26.04], [5.66, 3.44, 2.14], [2.43, 5.68, 2.8], [2.38, 1.67, 3.56], [4.05, 3.9, 4.32], [5.72, 6.11, 5.09], [0.75, 2.12, 5.85], [2.43, 4.34, 6.64], [2.4, 0.37, 7.38], [4.06, 2.56, 8.14], [5.76, 4.8, 8.96], [0.74, 0.74, 9.65], [2.46, 3.06, 10.39], [4.21, 5.21, 11.39], [4.18, 1.2, 11.95], [5.78, 3.3, 12.72], [2.41, 0.87, 13.88], [2.45, 4.99, 14.28], [0.93, 2.77, 15.37], [4.14, 0.51, 16.0], [4.16, 4.43, 16.7], [2.55, 2.29, 17.53], [0.88, 0.09, 18.38], [5.85, 4.06, 19.13], [4.18, 1.85, 19.89], [4.22, 5.82, 20.58], [2.56, 3.63, 21.38], [0.86, 1.39, 22.22], [5.9, 5.46, 22.88], [4.17, 3.06, 23.73], [10.62, 3.44, 2.14], [7.39, 5.69, 2.8], [7.34, 1.68, 3.55], [9.01, 3.9, 4.32], [10.68, 6.11, 5.08], [5.71, 2.13, 5.86], [7.39, 4.34, 6.63], [7.35, 0.36, 7.35], [9.03, 2.58, 8.14], [10.73, 4.79, 8.93], [5.68, 0.76, 9.6], [7.41, 3.18, 10.5], [9.1, 5.21, 11.42], [9.05, 1.23, 11.74], [10.74, 3.35, 12.73], [7.43, 1.06, 13.86], [7.42, 4.93, 14.41], [6.04, 2.82, 15.47], [9.11, 0.5, 16.04], [9.15, 4.51, 16.86], [7.52, 2.28, 17.62], [5.85, 0.08, 18.34], [10.81, 4.08, 19.11], [9.14, 1.84, 19.9], [9.19, 5.84, 20.6], [7.51, 3.62, 21.41], [5.81, 1.39, 22.23], [10.86, 5.45, 22.88], [9.13, 3.06, 23.73], [15.58, 3.44, 2.14], [12.35, 5.69, 2.8], [12.3, 1.67, 3.55], [13.97, 3.9, 4.32], [15.63, 6.11, 5.08], [10.67, 2.12, 5.84], [12.35, 4.35, 6.63], [12.31, 0.35, 7.34], [13.99, 2.57, 8.14], [15.69, 4.8, 8.95], [10.64, 0.78, 9.59], [12.39, 3.06, 10.42], [14.04, 5.21, 11.42], [14.01, 1.26, 11.73], [15.66, 3.35, 12.75], [12.44, 1.04, 13.85], [12.36, 4.96, 14.35], [10.87, 2.73, 15.39], [14.05, 0.49, 16.03], [14.1, 4.52, 16.81], [12.47, 2.28, 17.56], [10.81, 0.08, 18.33], [15.77, 4.06, 19.12], [14.1, 1.84, 19.87], [14.15, 5.82, 20.6], [12.47, 3.62, 21.39], [10.78, 1.39, 22.21], [15.83, 5.45, 22.87], [14.09, 3.06, 23.73], [3.13, 3.41, 2.07], [4.92, 5.72, 2.78], [4.84, 1.68, 3.53], [1.59, 3.89, 4.36], [3.24, 6.1, 5.07], [3.23, 2.13, 5.86], [4.91, 4.33, 6.61], [4.86, 0.36, 7.37], [1.58, 2.59, 8.15], [3.32, 4.78, 8.94], [3.2, 0.76, 9.7], [4.92, 3.0, 10.41], [1.63, 1.31, 11.76], [1.73, 5.22, 11.37], [3.22, 3.39, 12.63], [4.34, 2.12, 14.23], [4.93, 4.88, 14.37], [1.63, 0.46, 16.07], [1.68, 4.53, 16.81], [5.02, 2.29, 17.62], [3.36, 0.11, 18.3], [3.37, 4.04, 19.05], [1.69, 1.87, 19.86], [1.76, 5.84, 20.64], [5.03, 3.58, 21.45], [3.3, 1.43, 22.16], [3.48, 5.4, 22.84], [1.68, 3.16, 23.66], [8.09, 3.41, 2.07], [9.88, 5.72, 2.77], [9.8, 1.67, 3.52], [6.55, 3.89, 4.35], [8.2, 6.11, 5.08], [8.19, 2.13, 5.86], [9.88, 4.33, 6.61], [9.81, 0.36, 7.37], [6.55, 2.61, 8.19], [8.28, 4.78, 8.9], [8.14, 0.78, 9.6], [9.9, 3.08, 10.42], [6.59, 1.28, 11.68], [6.77, 5.33, 12.02], [8.3, 3.24, 12.84], [9.96, 1.13, 13.88], [9.88, 4.8, 14.54], [8.42, 2.75, 15.37], [6.61, 0.5, 16.01], [6.68, 4.56, 16.86], [9.98, 2.29, 17.62], [8.35, 0.06, 18.33], [8.33, 4.07, 19.14], [6.66, 1.85, 19.88], [6.72, 5.84, 20.67], [9.99, 3.6, 21.43], [8.25, 1.42, 22.17], [8.45, 5.41, 22.85], [6.64, 3.15, 23.67], [13.05, 3.41, 2.07], [14.84, 5.72, 2.77], [14.76, 1.68, 3.53], [11.5, 3.9, 4.36], [13.16, 6.11, 5.07], [13.16, 2.13, 5.85], [14.83, 4.34, 6.61], [14.79, 0.35, 7.41], [11.51, 2.59, 8.14], [13.23, 4.78, 8.93], [13.08, 0.78, 9.59], [14.88, 3.07, 10.42], [11.5, 1.27, 11.72], [11.61, 5.21, 11.28], [13.22, 3.28, 12.78], [14.91, 1.11, 13.89], [14.83, 4.93, 14.46], [13.36, 2.78, 15.32], [11.58, 0.42, 15.99], [11.64, 4.53, 16.76], [14.94, 2.3, 17.59], [13.27, 0.06, 18.3], [13.28, 4.05, 19.11], [11.61, 1.86, 19.84], [11.68, 5.84, 20.65], [14.95, 3.58, 21.44], [13.22, 1.42, 22.15], [13.4, 5.39, 22.84], [11.6, 3.15, 23.66]]}, "run_times": ["search for forms and paths on the learned potential PET-MAD (203 atoms): 11,253 s on 16 vCPUs (AMD EPYC).", "r²SCAN relaxations of forms, paths and saddles in the DFT code, 15 runs (203 atoms): 194 to 793 s each on 16 vCPUs (AMD EPYC, Intel Xeon).", "search for forms and paths on the learned potential PET-MAD, 9 runs (127 to 203 atoms): 3 to 882 s each on 8 vCPUs (AMD EPYC, Intel Xeon).", "r²SCAN single point, with a search for lower electronic states, in the DFT code, 21 runs (127 to 204 atoms): 30 to 56 s each on one H200.", "PBEsol stresses of the perfect crystal, for its lattice, in the DFT code (2 atoms): 5 s on 16 vCPUs (AMD EPYC).", "PBEsol single point, with a search for lower electronic states, in the DFT code, 8 runs (127 to 204 atoms): 19 to 32 s each on one H200.", "RPBE stresses of the perfect crystal, for its lattice, in the DFT code (2 atoms): 7 s on 16 vCPUs (AMD EPYC).", "RPBE single point, with a search for lower electronic states, in the DFT code, 7 runs (127 to 204 atoms): 18 to 22 s each on one H200.", "r²SCAN relaxations of forms, paths and saddles in the DFT code, 6 runs (127 atoms): 268 to 549 s each on 8 vCPUs (AMD EPYC, Intel Xeon).", "RPBE single point, with a search for lower electronic states, in the DFT code (128 atoms): 18 s on one H100."]}